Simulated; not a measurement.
{"title": "Diffusion of Pt through ZrC, as an interstitial", "series": ["Guests in ZrC, between the sites", "Pt in conducting carbides, between the sites"], "method": "Plane-wave PAW DFT in our DFT code, in a neutral periodic cell of the ideal crystal, of fixed size, at 0 K, with no zero-point energy or spin–orbit coupling. The learned potential PET-OMat-S 1.0 proposed starting structures, and gives none of the values. r²SCAN relaxed them with quicker settings: a 2×2×2 k-mesh, a smearing of 0.2 eV, coarser grids, larger cores for a host's late metals, and plane waves that fade out around 390 eV. r²SCAN's energies are single points at those structures, on a 5×5×5 mesh (interpolated from a coarser one) with that cutoff at 570 eV and a search for lower electronic and magnetic states, and are extrapolated from a smearing of 0.1 eV to none. PBEsol, RPBE and optB86b-vdW gave single points on the coarse mesh, with spin only where r²SCAN has moments and with those structures stretched to each one's own lattice, and take r²SCAN's correction for the mesh.", "search": "The potential found 11 forms and tried 76 paths between them. r²SCAN then made 15 relaxations, screened the saddles that could matter by single points, and made 9 climbing-image elastic bands, from bent starts. No saddle's vibrations were calculated. The search lets the guest push out a host atom that stays near, but adds no other defect to the ideal crystal. This is diffusion through the perfect lattice, while in a real film grain boundaries are often much faster.", "definitions": "The migration barrier is the highest saddle of the lowest path found on which the guest can travel without end, over the defect's lowest form. The highest saddle over the guest's own element is the solution energy plus the barrier. The guest comes from face-centred cubic Pt. The host's formation energy takes its carbon from diamond. A relaxation volume is by how much the defect would swell a free crystal, and directions are on the conventional cell's three axes.", "known_errors": "Interstitials' barriers in compounds haven't been checked against measurements. In tests, a final mesh 1.6 times as dense moved 9 barriers by 0.01 eV on average (0.4% of their size, and 0.03 eV at most), and 21 vacancies' formation energies by 0.03 eV on average (1.4% of their size, and 0.13 eV at most). Cells of twice the size moved 14 barriers by 0.09 eV on average (3.0% of their size, and 0.39 eV at most), and 12 vacancies' formation energies by 0.07 eV on average (2.3% of their size, and 0.29 eV at most). VASP in our DFT code's place moved 7 barriers by 0.01 eV on average (0.3% of their size, and 0.02 eV at most), and 4 vacancies' formation energies by 0.01 eV on average (0.3% of their size, and 0.02 eV at most). The search can miss a lower path or form. Of 53 routes that a test searched again, twice as hard and with other potentials, 4 ended with a saddle or a resting form over 0.1 eV lower, and 2 with one that much higher, by up to 23% of the barrier. ", "host": {"name": "ZrC", "structure": "rock salt", "space_group": "Fm-3m (225)", "r²SCAN lattice constants, Å": [4.712, 4.712, 4.712], "r²SCAN bulk modulus, GPa": 230, "supercell": "128 sites, at least 13.33 Å from their images", "formation energy, eV per atom": {"r²SCAN": -1.06, "PBEsol": -0.93, "RPBE": -0.92, "optB86b-vdW": -0.99}, "r²SCAN mean Bader charges, e": {"Zr": 2.0, "C": -2.0}, "r²SCAN chemical potentials, in eV from the pure elements'": {"Zr-rich (where C vacancies cost nothing)": {"Zr": -0.98, "C": -1.14}, "C-rich": {"Zr": -2.13, "C": 0.0}}}, "values": {"migration barrier, eV": {"r²SCAN": 2.48, "PBEsol": 2.71, "RPBE": 2.52, "optB86b-vdW": 2.55}, "solution energy, eV": {"r²SCAN": 5.82, "PBEsol": 5.83, "RPBE": 5.62, "optB86b-vdW": 5.93}, "highest saddle over the guest's own element, eV": {"r²SCAN": 8.3, "PBEsol": 8.54, "RPBE": 8.14, "optB86b-vdW": 8.48}, "directions": "That barrier is for travel in all three dimensions.", "with the guest never resting on a host atom's site": {"lowest such form over the lowest of all, eV": {"r²SCAN": 2.12, "PBEsol": 2.37, "RPBE": 2.18, "optB86b-vdW": 2.24}, "migration barrier from that form, eV": {"r²SCAN": 0.37, "PBEsol": 0.35, "RPBE": 0.34, "optB86b-vdW": 0.3}}, "agreement": "r²SCAN, PBEsol, RPBE and optB86b-vdW put the migration barrier from 2.48 to 2.71 eV, a spread of 9% of r²SCAN's value."}, "rates": {"about": "Each is log₁₀ of a rate in s⁻¹, as ν exp(−E/kT) with that functional's energy. ν is 1.8 THz, the frequency in a sine-shaped well of the limiting hop's r²SCAN height, length and mass. That leaves out the entropy and the number of equivalent hops, which can add two or more decades, and an error of 0.1 eV is 0.75 decades at 400 °C.", "one interstitial's passages over the highest saddle": {"100 °C": {"r²SCAN": -21.2, "PBEsol": -24.3, "RPBE": -21.7, "optB86b-vdW": -22.1}, "400 °C": {"r²SCAN": -6.3, "PBEsol": -8.0, "RPBE": -6.6, "optB86b-vdW": -6.8}, "800 °C": {"r²SCAN": 0.6, "PBEsol": -0.5, "RPBE": 0.4, "optB86b-vdW": 0.3}}}, "the lowest form, in r²SCAN": {"form": "The guest is on a site of C, 0.12 Å from its centre. An atom of C (2.2 Å from the guest) lies off the sites, 1.48 Å from an atom of C.", "guest's nearest atoms' distances, Å": {"C": [2.19], "Zr": [2.57, 2.57, 2.58, 2.58, 2.62, 2.63]}, "guest's Bader charge, e": -1.26, "guest's Bader volume, Å³": 20.4, "guest's moment, μB": 0.0, "relaxation volume, Å³": 23.6, "atoms around the guest (x y z from it, Å)": "C 1.06 1.59 1.06; Zr 0.03 -0.20 2.56; Zr 2.56 -0.20 0.03; Zr -2.58 -0.13 -0.04; Zr -0.04 -0.13 -2.58; Zr -0.28 2.59 -0.28; Zr -0.02 -2.63 -0.02; C 0.17 2.17 2.10; C 2.10 2.17 0.17; C -2.37 -0.12 2.34; C 2.34 -0.12 -2.37; C -2.46 2.27 -0.04; C -0.04 2.27 -2.46; C -2.39 -0.11 -2.39; C 2.36 -2.48 -0.01; C -0.01 -2.48 2.36; C 2.43 -0.18 2.43; C -2.39 -2.49 -0.02; C -0.02 -2.49 -2.39"}, "the highest saddle, in r²SCAN": {"on a hop in which": "the guest moves 1.79 Å", "guest's nearest atoms' distances, Å": {"C": [1.97, 2.01], "Zr": [2.23, 2.35]}, "guest's Bader charge, e": -0.54, "guest's Bader volume, Å³": 16.3, "guest's moment, μB": 0.0, "relaxation volume, Å³": 27.2, "atoms around the guest (x y z from it, Å)": "C -1.20 -1.56 0.00; C 1.59 1.23 0.01; Zr -1.52 1.63 0.01; Zr 1.72 -1.60 0.01; C -1.10 1.18 -2.34; Zr -1.04 -1.29 -2.32; Zr -1.04 -1.29 2.33; C -1.10 1.19 2.36; Zr 1.35 1.11 -2.31; Zr 1.35 1.11 2.33; C 1.40 -1.32 -2.35; C 1.40 -1.32 2.37"}, "path": {"about": "Energies here are r²SCAN's with the quicker settings, over form A, which is the lowest with the final ones. These hops can be repeated without end, and each round advances the guest by 1.67 Å along [1 0 -1] on average.", "forms": {"A": {"energy, eV": 0.0, "form": "The guest is on a site of C, 0.12 Å from its centre. An atom of C (2.2 Å from the guest) lies off the sites, 1.48 Å from an atom of C."}, "B": {"energy, eV": 2.02, "form": "The guest lies off the sites, 1.52 Å from the nearest. Empty or shared site: Zr (1.5 Å from the guest). An atom of Zr (2.3 Å from the guest) lies off the sites, 2.13 Å from an atom of C."}}, "hops": [{"from": "B", "to": "B", "in which": "the guest moves 1.79 Å", "top, eV": 2.45}, {"from": "B", "to": "B", "in which": "the guest moves 0.88 Å", "top, eV": 2.11}]}, "run_times": ["r²SCAN relaxation of the perfect supercell, in our DFT code (128 atoms): 56 s on 16 vCPUs (AMD EPYC).", "r²SCAN single points at the full cutoff, on the fine mesh with a search for lower electronic states, and on the coarse mesh, in our DFT code, 7 runs (128 to 129 atoms): 32 to 40 s each on one H100.", "single points in PBEsol, RPBE, optB86b-vdW, in our DFT code, 2 runs (128 to 129 atoms): 10 to 35 s each on one H100.", "relaxations of a reference crystal or molecule in each functional, in our DFT code, 8 runs (1 to 8 atoms): 8 to 30 s each on 8 vCPUs (AMD EPYC, AMD EPYC 9755, Intel Xeon, Intel Xeon 6975P-C).", "a search for forms and paths with the learned potential PET-OMat-S 1.0, which only proposes structures (129 atoms): 1,424 s on 8 vCPUs (AMD EPYC).", "a stretch of the search for the lowest path, which is many r²SCAN relaxations and elastic bands, in our DFT code (129 atoms): 239 s on one H100."]}